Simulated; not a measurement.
{"material": "Pbca HfO₂(011) on P2₁/c Mg₃P₂O₈(011)", "family": "junctions of semiconductors and insulators", "design": {"substrate": "Mg3P2O8", "film": "HfO2 Pbca", "fit": 1}, "method": "One abrupt interface between two stoichiometric slabs in vacuum, at 0 K, with the film strained to the substrate. Indices are on the axes of each space group's standard setting. Each crystal was relaxed beforehand in r²SCAN+rVV10 in VASP. The learned potential PET-MAD ranked its faces and endings, and with D3 chose the arrangement, and but for magnetic metals and some other magnets set the film's thinning and inner displacements and each slab's far face, which DFT holds as they are. r²SCAN+rVV10 in our DFT code (PAW, 480 eV, dipole correction) relaxed up to 6 Å on each side of the interface, and the same atoms of each slab alone, for up to three pairs of endings. The values are those of the pair with the highest work of separation less the cost of its two cuts, which is the potential's less what the bare slabs gain in DFT. Band edges are those of the unstrained bulk crystals in HSE06, plus any spin–orbit shift from r²SCAN in VASP, lined up by the atoms' potentials in each slab's middle, and followed to the interface along any field there.", "check_against_measurements": {"summary": "The valence offsets were compared with published measurements on 103 pairs, whatever face was measured, and the conduction offsets on 40, many of them derived from measured gaps. They were 0.91 and 0.93 eV off (root mean square). Half of the valence offsets were within 0.38 eV, but 19 missed by over 1 eV, and the worst by 3.9 eV. Sorted afterwards, those with a face that is said to be made neutral by a partly filled plane, or with a warning of a field, did no better than predicting no change, and those with a gap of over 6 eV were about 1.2 eV off. The work and the dipole are unchecked. About a fifth of the library was added after this comparison: most of its magnets, ordered alloys and semimetals, every crystal of over 24 atoms, and those with Pr, Nd or a noble gas.", "properties": {"valence offset": {"bar": "missed, with a mean error in a change of 0.92 eV, against a bar of 0.35 and 1.76 for predicting no change", "least_change_taken_as_resolved": "0.95 eV"}, "conduction offset": {"bar": "missed, with a mean error in a change of 0.70 eV, against a bar of 0.35 and 1.42 for predicting no change", "least_change_taken_as_resolved": "0.95 eV"}}}, "warnings": ["Only those faces of Mg₃P₂O₈ that have small cells were tried, so it may have one of lower energy.", "Nothing tests how far the two crystals would react in time, or whether this interface could be grown. Other faces, endings or oxygen contents can give very different values."], "caution": "Some of these results are doubtful; see the notes after them.", "substrate": {"formula": "Mg3P2O8", "space_group": "P2_1/c", "lattice_lengths_A": [5.07, 8.137, 8.786], "face": "(011)", "cells_in_the_ending": 1, "outer_planes_before_relaxing": "O, MgO at 1.0 Å, P at 1.3 Å, O₂ at 1.8 Å", "on_the_relaxed_bare_face": "each element's outermost atom lies at a depth of 0.0 Å for O, 0.9 Å for Mg and 1.2 Å for P", "hse06_gap_eV": 7.24, "r2scan_rvv10_gap_without_spin_orbit_coupling_eV": 5.93, "spin_orbit_coupling_included": false, "bare_ionisation_energy_eV": 9.14, "bare_electron_affinity_eV": 1.9}, "film": {"formula": "HfO2", "space_group": "Pbca", "lattice_lengths_A": [5.037, 9.968, 5.214], "face": "(011)", "cells_in_the_ending": 1, "outer_planes_before_relaxing": "HfO, HfO₂ at 0.4 Å, O₃ at 0.8 Å, HfO at 1.2 Å", "on_the_relaxed_bare_face": "each element's outermost atom lies at a depth of 0.0 Å for O and 0.7 Å for Hf", "note": "The lattice lengths are the unstrained crystal's, and the bare levels the strained film's.", "hse06_gap_eV": 6.01, "r2scan_rvv10_gap_without_spin_orbit_coupling_eV": 4.88, "spin_orbit_coupling_included": true, "bare_ionisation_energy_eV": 7.53, "bare_electron_affinity_eV": 1.52}, "fit": "1 cell of HfO₂(011) on 1 of Mg₃P₂O₈(011), with [100] along [100], in 56.2 Å² and 200 atoms; the film is strained by +2.1% and −3.0% in the plane and +0.5% along its normal", "values": {"valence_offset_eV": 0.54, "conduction_offset_eV": -0.69, "work_of_separation_J_per_m2": 1.63, "shortest_distance_across_A": 1.9, "interface_dipole_eV": -1.06, "alignment": "straddling (type I), with the lower conduction edge in HfO₂ and the higher valence edge in HfO₂"}, "standard_errors": {}, "definitions": {"valence_offset_eV": "The film's valence edge less the substrate's.", "conduction_offset_eV": "The film's conduction edge less the substrate's.", "work_of_separation_J_per_m2": "The energy to part the interface into two relaxed slabs, with the film still strained.", "shortest_distance_across_A": "The shortest distance between an atom of the substrate and one of the film.", "interface_dipole_eV": "How far joining raises the film's levels against the substrate's, from where a common vacuum level puts them."}, "search": ["the learned potential PET-MAD, with D3's dispersion, relaxed 32 placings, and has a work of separation of 1.68 J/m² for this one", "Mg₃P₂O₈ ends, before relaxing and in one cell of its face, in O, MgO at 1.0 Å, P at 1.3 Å, O₂ at 1.8 Å", "HfO₂ ends, before relaxing and in one cell of its face, in HfO, HfO₂ at 0.4 Å, O₃ at 0.8 Å, HfO at 1.2 Å"], "other_endings": [], "bonding": "shortest distance across 1.90 Å (O–Mg, the film's atom first); contacts within 1.17 times their covalent radii and 0.7 Å of both atoms' shortest: O–Mg 7.1 per nm² at 1.90–2.10 Å, Hf–O 5.3 per nm² at 2.13–2.24 Å", "structure": {"cell_A": [[5.07, 0.0, 0.0], [-0.521, 11.078, 0.0], [0.0, 0.0, 56.0]], "symbols": "O Mg O P O O Mg O O O O P Mg Mg P O O O O Mg O O O P O Mg Mg O P O O O Mg O O O O P Mg Mg P O O O O Mg O O O P O Mg Mg O P O O O Mg O O O O P Mg Mg P O O O O Mg O O O P O Mg Mg O P O O O Mg O O O O P Mg Mg P O O O O Mg O O P O Mg O Hf O Hf O O O O O O Hf O Hf Hf O Hf O O O O O O Hf O Hf Hf O Hf O O O O O O Hf O Hf Hf O Hf O O O O O O Hf O Hf Hf O Hf O O O O O O Hf O Hf Hf O Hf O O O O O O Hf O Hf Hf O Hf O O O O O O Hf O Hf Hf O Hf O O O O O O Hf O Hf", "substrate_atoms": 104, "positions_from_the_learned_potential_A": [[1.07, 3.24, 7.18], [4.54, 2.6, 8.11], [1.57, 5.57, 8.14], [1.59, 4.06, 8.37], [3.04, 3.65, 8.76], [4.35, 0.88, 8.92], [0.91, 6.88, 9.29], [0.62, 3.67, 9.53], [4.2, 6.22, 9.98], [-0.21, 8.54, 9.98], [2.36, 8.02, 10.01], [4.37, 0.79, 10.44], [4.02, 4.17, 10.54], [1.25, 9.69, 10.7], [3.75, 7.59, 10.5], [0.72, 0.41, 10.92], [2.83, 10.84, 10.98], [3.89, 2.12, 11.11], [2.43, 4.83, 11.66], [2.19, 1.36, 11.87], [3.72, 7.57, 12.04], [-0.02, 4.79, 12.34], [1.09, 9.29, 12.65], [1.41, 4.38, 12.72], [1.44, 2.86, 12.91], [3.58, 5.83, 13.09], [4.47, 8.62, 13.51], [2.08, 0.48, 13.71], [1.58, 10.04, 13.91], [1.91, 5.09, 14.01], [2.99, 9.63, 14.31], [4.35, 6.91, 14.54], [1.31, 1.98, 14.7], [0.55, 9.62, 14.97], [4.71, 1.15, 15.49], [0.16, 3.51, 15.58], [2.79, 2.85, 15.65], [4.37, 6.84, 16.07], [4.03, 10.2, 16.08], [1.75, 4.66, 16.08], [4.2, 2.49, 16.09], [0.72, 6.47, 16.51], [3.35, 5.81, 16.57], [3.87, 8.17, 16.67], [2.43, 10.78, 17.19], [2.19, 7.34, 17.46], [4.23, 2.41, 17.62], [-0.01, 10.77, 17.85], [1.6, 4.23, 18.14], [1.41, 10.36, 18.25], [1.43, 8.84, 18.45], [4.11, 0.71, 18.64], [-0.08, 3.51, 19.03], [2.08, 6.46, 19.23], [2.1, 4.94, 19.43], [1.91, 11.07, 19.53], [3.51, 4.53, 19.83], [4.87, 1.81, 20.06], [1.31, 7.96, 20.22], [1.07, 4.52, 20.49], [4.71, 7.13, 21.01], [0.16, 9.49, 21.11], [2.79, 8.83, 21.17], [4.9, 1.74, 21.59], [4.55, 5.1, 21.6], [1.75, 10.64, 21.6], [4.2, 8.46, 21.61], [1.24, 1.37, 22.03], [3.87, 0.71, 22.09], [4.39, 3.07, 22.19], [2.95, 5.68, 22.71], [2.72, 2.24, 22.98], [4.23, 8.39, 23.14], [0.51, 5.67, 23.37], [1.6, 10.21, 23.67], [1.93, 5.26, 23.77], [1.95, 3.74, 23.97], [4.11, 6.69, 24.16], [-0.07, 9.46, 24.58], [2.58, 1.39, 24.78], [2.07, 10.93, 24.95], [2.44, 6.0, 25.03], [3.49, 10.5, 25.31], [-0.08, 7.71, 25.62], [1.92, 2.89, 25.91], [1.0, 10.51, 25.96], [0.26, 2.2, 26.87], [0.79, 4.53, 26.84], [3.4, 3.86, 26.84], [-0.06, 7.7, 27.17], [4.98, 0.1, 27.01], [2.38, 5.67, 26.99], [4.81, 3.56, 27.43], [1.36, 7.37, 27.67], [3.98, 6.67, 27.69], [4.48, 9.04, 27.7], [3.17, 0.58, 27.65], [2.96, 8.16, 28.71], [4.71, 3.69, 28.96], [0.86, 0.35, 28.76], [2.38, 0.29, 28.89], [2.2, 9.9, 29.39], [4.84, 0.54, 30.37], [2.88, 1.25, 29.99], [3.78, 9.69, 48.05], [2.43, 10.9, 48.82], [1.91, 4.08, 48.1], [0.83, 5.65, 48.63], [0.79, 2.4, 48.01], [3.27, 2.45, 47.93], [0.41, 8.4, 47.72], [2.99, 7.86, 47.87], [3.67, 4.76, 47.41], [4.56, 6.57, 47.42], [-0.14, 10.96, 47.08], [2.15, 0.91, 47.33], [4.54, 2.98, 46.42], [1.23, 4.18, 46.26], [1.76, 8.29, 46.1], [2.66, 10.11, 46.35], [3.15, 6.75, 45.65], [0.58, 6.62, 45.63], [3.34, 1.44, 45.56], [0.83, 1.61, 45.35], [-0.02, 9.08, 45.12], [4.25, 10.98, 45.05], [3.84, 4.11, 44.77], [2.01, 5.24, 44.7], [4.36, 7.46, 44.03], [2.45, 8.5, 44.04], [2.18, 1.74, 43.71], [1.4, 3.62, 43.56], [0.96, 0.03, 43.38], [2.98, 11.05, 43.28], [0.7, 6.0, 43.17], [3.22, 5.91, 43.06], [4.05, 2.32, 42.82], [4.57, 4.26, 42.76], [-0.13, 8.56, 42.45], [1.73, 9.58, 42.44], [4.76, 0.71, 41.68], [1.55, 1.73, 41.67], [1.92, 6.04, 41.36], [2.44, 7.97, 41.3], [3.27, 4.38, 41.07], [0.72, 4.3, 40.95], [2.99, 10.32, 40.84], [0.46, 10.27, 40.74], [-0.01, 6.68, 40.53], [4.31, 8.57, 40.43], [4.07, 1.85, 40.13], [2.11, 2.87, 40.1], [4.5, 5.04, 39.38], [2.54, 6.06, 39.35], [1.77, 10.42, 39.05], [1.54, 1.24, 38.95], [0.55, 8.72, 38.74], [3.09, 8.67, 38.64], [0.81, 3.62, 38.53], [3.34, 3.53, 38.41], [3.64, 11.02, 38.18], [4.69, 1.88, 38.12], [-0.02, 6.18, 37.81], [1.84, 7.2, 37.79], [4.35, 9.41, 37.04], [1.14, 10.43, 37.02], [2.03, 3.66, 36.72], [2.56, 5.59, 36.66], [3.38, 2.0, 36.43], [0.84, 1.92, 36.31], [3.1, 7.94, 36.2], [0.56, 7.87, 36.09], [0.11, 4.3, 35.92], [4.4, 6.17, 35.77], [3.66, 10.49, 35.46], [2.24, 0.51, 35.47], [4.61, 2.73, 34.71], [2.7, 3.76, 34.69], [1.83, 7.97, 34.43], [1.11, 9.91, 34.33], [0.63, 6.31, 34.09], [3.19, 6.39, 33.94], [0.96, 1.26, 33.88], [3.47, 1.18, 33.86], [3.47, 8.77, 33.16], [4.35, 10.63, 33.51], [0.2, 3.78, 33.15], [1.98, 4.86, 33.02], [4.4, 6.94, 32.22], [1.08, 8.03, 32.41], [2.14, 1.38, 32.11], [2.86, 3.2, 31.99], [3.16, 10.98, 31.85], [0.58, 10.63, 31.67], [3.26, 5.48, 31.53], [0.68, 5.53, 31.42], [0.47, 2.12, 31.16], [4.59, 3.9, 31.08], [3.54, 7.99, 30.62], [2.21, 9.28, 31.44]], "relaxed_positions_A": [[1.07, 3.24, 7.18], [4.54, 2.6, 8.11], [1.57, 5.57, 8.14], [1.59, 4.06, 8.37], [3.04, 3.65, 8.76], [4.35, 0.88, 8.92], [0.91, 6.88, 9.29], [0.62, 3.67, 9.53], [4.2, 6.22, 9.98], [-0.21, 8.54, 9.98], [2.36, 8.02, 10.01], [4.37, 0.79, 10.44], [4.02, 4.17, 10.54], [1.25, 9.69, 10.7], [3.75, 7.59, 10.5], [0.72, 0.41, 10.92], [2.83, 10.84, 10.98], [3.89, 2.12, 11.11], [2.43, 4.83, 11.66], [2.19, 1.36, 11.87], [3.72, 7.57, 12.04], [-0.02, 4.79, 12.34], [1.09, 9.29, 12.65], [1.41, 4.38, 12.72], [1.44, 2.86, 12.91], [3.58, 5.83, 13.09], [4.47, 8.62, 13.51], [2.08, 0.48, 13.71], [1.58, 10.04, 13.91], [1.91, 5.09, 14.01], [2.99, 9.63, 14.31], [4.35, 6.91, 14.54], [1.31, 1.98, 14.7], [0.55, 9.62, 14.97], [4.71, 1.15, 15.49], [0.16, 3.51, 15.58], [2.79, 2.85, 15.65], [4.37, 6.84, 16.07], [4.03, 10.2, 16.08], [1.75, 4.66, 16.08], [4.2, 2.49, 16.09], [0.72, 6.47, 16.51], [3.35, 5.81, 16.57], [3.87, 8.17, 16.67], [2.43, 10.78, 17.19], [2.19, 7.34, 17.46], [4.23, 2.41, 17.62], [-0.01, 10.77, 17.85], [1.6, 4.23, 18.14], [1.41, 10.36, 18.25], [1.43, 8.84, 18.45], [4.11, 0.71, 18.64], [-0.08, 3.51, 19.03], [2.08, 6.46, 19.23], [2.1, 4.94, 19.43], [1.91, 11.07, 19.53], [3.51, 4.53, 19.83], [4.87, 1.81, 20.06], [1.31, 7.96, 20.22], [1.07, 4.52, 20.49], [4.71, 7.13, 21.01], [0.16, 9.49, 21.11], [2.79, 8.83, 21.17], [4.9, 1.74, 21.59], [4.55, 5.1, 21.6], [1.75, 10.64, 21.6], [4.2, 8.46, 21.61], [1.24, 1.37, 22.03], [3.87, 0.71, 22.09], [4.39, 3.07, 22.19], [2.95, 5.68, 22.71], [2.72, 2.24, 22.98], [4.23, 8.39, 23.14], [0.51, 5.67, 23.37], [1.6, 10.21, 23.67], [1.93, 5.26, 23.77], [1.95, 3.74, 23.97], [4.11, 6.69, 24.16], [-0.08, 9.46, 24.58], [2.58, 1.38, 24.78], [2.07, 10.93, 24.95], [2.44, 6.0, 25.04], [3.49, 10.49, 25.31], [-0.08, 7.71, 25.62], [1.93, 2.89, 25.91], [1.0, 10.51, 25.96], [0.25, 2.2, 26.86], [0.79, 4.52, 26.85], [3.4, 3.86, 26.84], [-0.06, 7.71, 27.17], [4.98, 0.1, 27.01], [2.38, 5.68, 27.0], [4.8, 3.55, 27.42], [1.36, 7.37, 27.68], [3.97, 6.68, 27.7], [4.48, 9.05, 27.7], [3.17, 0.6, 27.66], [2.96, 8.18, 28.7], [4.71, 3.66, 28.96], [0.86, 0.36, 28.76], [2.38, 0.3, 28.9], [2.21, 9.91, 29.41], [4.84, 0.53, 30.37], [2.87, 1.26, 30.0], [3.77, 9.69, 48.05], [2.42, 10.9, 48.81], [1.9, 4.08, 48.1], [0.82, 5.65, 48.63], [0.78, 2.4, 48.0], [3.26, 2.44, 47.93], [0.4, 8.4, 47.71], [2.98, 7.86, 47.87], [3.66, 4.75, 47.41], [4.56, 6.56, 47.42], [-0.15, 10.96, 47.08], [2.14, 0.9, 47.32], [4.53, 2.97, 46.42], [1.22, 4.18, 46.26], [1.75, 8.29, 46.1], [2.65, 10.1, 46.35], [3.14, 6.74, 45.65], [0.57, 6.62, 45.62], [3.33, 1.44, 45.55], [0.82, 1.61, 45.35], [-0.02, 9.08, 45.12], [4.24, 10.97, 45.04], [3.83, 4.11, 44.77], [2.0, 5.23, 44.7], [4.36, 7.45, 44.03], [2.44, 8.5, 44.03], [2.17, 1.74, 43.71], [1.4, 3.61, 43.56], [0.95, 0.02, 43.38], [2.97, 11.05, 43.28], [0.69, 5.99, 43.17], [3.22, 5.91, 43.05], [4.04, 2.32, 42.82], [4.57, 4.25, 42.76], [-0.14, 8.56, 42.45], [1.72, 9.58, 42.44], [4.75, 0.7, 41.68], [1.54, 1.73, 41.67], [1.91, 6.03, 41.36], [2.44, 7.97, 41.3], [3.26, 4.38, 41.07], [0.72, 4.3, 40.95], [2.98, 10.32, 40.84], [0.46, 10.27, 40.74], [-0.02, 6.68, 40.53], [4.3, 8.57, 40.43], [4.06, 1.85, 40.13], [2.1, 2.87, 40.1], [4.49, 5.04, 39.38], [2.53, 6.06, 39.35], [1.77, 10.41, 39.05], [1.54, 1.23, 38.95], [0.54, 8.72, 38.74], [3.08, 8.67, 38.64], [0.8, 3.61, 38.53], [3.33, 3.53, 38.41], [3.63, 11.01, 38.18], [4.68, 1.87, 38.11], [-0.03, 6.18, 37.81], [1.83, 7.2, 37.79], [4.34, 9.4, 37.04], [1.14, 10.43, 37.02], [2.02, 3.66, 36.72], [2.55, 5.59, 36.65], [3.37, 2.0, 36.43], [0.83, 1.92, 36.3], [3.1, 7.94, 36.19], [0.55, 7.88, 36.09], [0.1, 4.29, 35.92], [4.4, 6.16, 35.77], [3.66, 10.49, 35.46], [2.23, 0.51, 35.47], [4.6, 2.72, 34.7], [2.69, 3.75, 34.69], [1.82, 7.96, 34.43], [1.12, 9.9, 34.32], [0.63, 6.3, 34.1], [3.19, 6.38, 33.94], [0.95, 1.26, 33.89], [3.46, 1.18, 33.86], [3.46, 8.77, 33.17], [4.35, 10.63, 33.51], [0.18, 3.78, 33.15], [1.97, 4.86, 33.02], [4.39, 6.93, 32.22], [1.08, 8.0, 32.41], [2.14, 1.38, 32.11], [2.85, 3.2, 31.99], [3.16, 10.98, 31.85], [0.57, 10.63, 31.67], [3.24, 5.48, 31.52], [0.67, 5.51, 31.41], [0.45, 2.11, 31.19], [4.58, 3.89, 31.07], [3.54, 8.0, 30.62], [2.2, 9.28, 31.45]], "largest_force_eV_per_A": 0.069}, "notes_on_the_results": {"warnings": ["The joined cell has rearranged, moving an atom of Mg in Mg₃P₂O₈ by 1.3 Å, and another search could end elsewhere.", "The crystals have begun to react or mix, and the values include that. These atoms have lost at least half of their shortest bonds to their own crystal, and are bonded to the other: 1 Mg of Mg₃P₂O₈ (from O to O)."]}, "run_times": ["structure search with the learned potential PET-MAD and D3 (200 atoms): 637 s on 16 vCPUs (Intel Xeon).", "r²SCAN+rVV10 potentials and edges of a bulk crystal in our DFT code, 2 runs (24 to 26 atoms): 7 to 12 s each on 16 vCPUs (AMD EPYC, Intel Xeon).", "HSE06 band edges of a bulk crystal in our DFT code (26 atoms): 28 s on 16 vCPUs (Intel Xeon).", "HSE06 band edges of a bulk crystal in our DFT code (24 atoms): 25 s on 60 vCPUs (AMD EPYC).", "r²SCAN+rVV10 relaxation of a slab in our DFT code, 3 runs (96 to 200 atoms): 102 to 698 s each on 16 vCPUs (AMD EPYC, Intel Xeon).", "r²SCAN+rVV10 single point of a slab in our DFT code, 3 runs (96 to 200 atoms): 41 to 162 s each on 16 vCPUs (AMD EPYC)."]}